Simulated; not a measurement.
{"formula": "Cs3Sc2As3", "space_group": "P2_1/m", "property": "band gap", "method": {"name": "HSE06, without phonons or spin–orbit coupling, but for the values that name the coupling", "program": "dft", "known_error": "In our tests on 150 semiconductors to which it gave 1 to 4 eV, HSE06 missed the measured gap by 0.3 eV on average, and was up to about 1 eV too narrow in ionic ones."}, "notes": ["Coordinates of k are in the reciprocal axes of the conventional cell."], "structure": {"cell": {"a": 8.021, "b": 6.641, "c": 11.493, "beta": 110.23}, "sites": [["Cs", "2e", 0.0172, 0.25, 0.1412], ["Cs", "2e", 0.348, 0.25, 0.9433], ["Cs", "2e", 0.9613, 0.25, 0.5902], ["Sc", "4f", 0.4854, 0.5011, 0.3427], ["As", "2e", 0.3405, 0.25, 0.468], ["As", "2e", 0.665, 0.25, 0.259], ["As", "2e", 0.7235, 0.25, 0.8192]], "relaxed_in": "r²SCAN+rVV10", "starting_structure": "a guess, made by putting other elements into another crystal's structure, and relaxing or resizing it with learned potentials"}, "values": {"band_gap_eV": 1.13, "gap_type": "indirect, but nearly direct", "valence_top_at": "zone-boundary point k = (0.5, 0, −0.5)", "conduction_bottom_at": "zone-boundary point k = (0.5, 0, 0)", "least_direct_gap_eV": 1.15, "least_direct_gap_at": "zone-boundary point k = (0.5, 0, −0.5)", "band_gap_with_spin_orbit_eV": 1.13}, "ground_state": {"method": "r²SCAN+rVV10", "program": "dft", "energy_above_hull_meV_per_atom": 17, "band_gap_eV": 0.7, "magnetic_order": "none"}, "notes_on_the_results": {"notes": ["At their nearest, the two edges' k-points lie 0.29 Å⁻¹ apart.", "Spin–orbit coupling doesn't change the gap in r²SCAN on this structure, and so is taken not to change HSE06's."]}, "run_times": {"this_property": ["HSE06 single point with band energies (16 atoms, 24 k-points, bands at 2 k-points): 38 s on 32 vCPUs (Intel Xeon).", "r²SCAN single point (16 atoms, 18 k-points): 20 s on 4 vCPUs (Intel Xeon).", "r²SCAN single point (16 atoms, 72 k-points): 12 s on 16 vCPUs (Intel Xeon).", "r²SCAN single point with band energies, 3 runs (16 atoms, 36 k-points): from 11 s (bands at 22 k-points) to 21 s (bands at 88 k-points) on 16 vCPUs (Intel Xeon), summing to 48 s.", "r²SCAN+SOC single point with band energies (16 atoms, 24 k-points, with a search for the band edges over many further k-points): 33 s on 16 vCPUs (Intel Xeon).", "Together these used 46 vCPU-minutes.", "Of these, the runs added for a study of the band edges with spin–orbit coupling (methods run: r²SCAN, r²SCAN+SOC) used 26 vCPU-minutes.", "A calculation may also rest on runs that weren't added for it."]}}